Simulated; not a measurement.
{"material": "C2/c Nb₂O₅(100) on Fd-3m MgAl₂O₄(111)", "family": "junctions of semiconductors and insulators", "design": {"substrate": "MgAl2O4", "film": "Nb2O5", "fit": 1}, "method": "One abrupt interface between two stoichiometric slabs in vacuum, at 0 K, with the film strained to the substrate. Indices are on the axes of each space group's standard setting. Each crystal was relaxed beforehand in r²SCAN+rVV10 in VASP. The learned potential PET-MAD ranked its faces and endings, and with D3 chose the arrangement, and but for magnetic metals and some other magnets set the film's thinning and inner displacements and each slab's far face, which DFT holds as they are. r²SCAN+rVV10 in our DFT code (PAW, 480 eV, dipole correction) relaxed up to 6 Å on each side of the interface, and the same atoms of each slab alone, for up to three pairs of endings. The values are those of the pair with the highest work of separation less the cost of its two cuts, which is the potential's less what the bare slabs gain in DFT. Band edges are those of the unstrained bulk crystals in HSE06, plus any spin–orbit shift from r²SCAN in VASP, lined up by the atoms' potentials in each slab's middle, and followed to the interface along any field there.", "check_against_measurements": {"summary": "The valence offsets were compared with published measurements on 103 pairs, whatever face was measured, and the conduction offsets on 40, many of them derived from measured gaps. They were 0.91 and 0.93 eV off (root mean square). Half of the valence offsets were within 0.38 eV, but 19 missed by over 1 eV, and the worst by 3.9 eV. Sorted afterwards, those with a face that is said to be made neutral by a partly filled plane, or with a warning of a field, did no better than predicting no change, and those with a gap of over 6 eV were about 1.2 eV off. The work and the dipole are unchecked. About a fifth of the library was added after this comparison: most of its magnets, ordered alloys and semimetals, every crystal of over 24 atoms, and those with Pr, Nd or a noble gas.", "properties": {"valence offset": {"bar": "missed, with a mean error in a change of 0.92 eV, against a bar of 0.35 and 1.76 for predicting no change", "least_change_taken_as_resolved": "0.95 eV"}, "conduction offset": {"bar": "missed, with a mean error in a change of 0.70 eV, against a bar of 0.35 and 1.42 for predicting no change", "least_change_taken_as_resolved": "0.95 eV"}}}, "known_limit": "Our DFT code often warns that a k-mesh, which is shifted off Γ, lacks the crystal's symmetry. For 107 bulk crystals with that warning, the HSE06 gaps were within 0.1 eV of VASP's. Its effect on the slabs is untested.", "warnings": ["Nothing tests how far the two crystals would react in time, or whether this interface could be grown. Other faces, endings or oxygen contents can give very different values."], "caution": "Some of these results are doubtful; see the notes after them.", "substrate": {"formula": "MgAl2O4", "space_group": "Fd-3m", "lattice_lengths_A": [8.062, 8.062, 8.062], "face": "(111)", "cells_in_the_ending": 2, "outer_planes_before_relaxing": "Al, Mg₂ at 0.6 Å, O₈ at 1.3 Å, Al₆ at 2.3 Å", "on_the_relaxed_bare_face": "each element's outermost atom lies at a depth of 0.0 Å for Al, 0.3 Å for Mg and 0.6 Å for O", "hse06_gap_eV": 7.27, "r2scan_rvv10_gap_without_spin_orbit_coupling_eV": 6.22, "spin_orbit_coupling_included": false, "bare_ionisation_energy_eV": 5.28, "bare_electron_affinity_eV": -1.99}, "film": {"formula": "Nb2O5", "space_group": "C2/c", "lattice_lengths_A": [12.77, 4.868, 5.545], "face": "(100)", "cells_in_the_ending": 1, "outer_planes_before_relaxing": "O₂, Nb₂ at 0.8 Å, O₂ at 1.2 Å, O₂ at 2.5 Å", "on_the_relaxed_bare_face": "each element's outermost atom lies at a depth of 0.0 Å for O and 0.7 Å for Nb", "note": "The lattice lengths are the unstrained crystal's, and the bare levels the strained film's.", "hse06_gap_eV": 4.11, "r2scan_rvv10_gap_without_spin_orbit_coupling_eV": 3.09, "spin_orbit_coupling_included": true, "bare_ionisation_energy_eV": 8.66, "bare_electron_affinity_eV": 4.55}, "fit": "2 cells of Nb₂O₅(100) on 2 of MgAl₂O₄(111), with [001] along [1-10], in 56.3 Å² and 196 atoms; the film is strained by +2.8% and +1.4% in the plane and −1.5% along its normal", "values": {"valence_offset_eV": -0.4, "conduction_offset_eV": -3.56, "work_of_separation_J_per_m2": 3.01, "shortest_distance_across_A": 1.86, "interface_dipole_eV": 2.99, "alignment": "staggered (type II), with the lower conduction edge in Nb₂O₅ and the higher valence edge in MgAl₂O₄"}, "standard_errors": {}, "definitions": {"valence_offset_eV": "The film's valence edge less the substrate's.", "conduction_offset_eV": "The film's conduction edge less the substrate's.", "work_of_separation_J_per_m2": "The energy to part the interface into two relaxed slabs, with the film still strained.", "shortest_distance_across_A": "The shortest distance between an atom of the substrate and one of the film.", "interface_dipole_eV": "How far joining raises the film's levels against the substrate's, from where a common vacuum level puts them."}, "search": ["the learned potential PET-MAD, with D3's dispersion, relaxed 32 placings, and has a work of separation of 2.97 J/m² for this one", "MgAl₂O₄(111) is made neutral by a partly filled outer plane, and ends, before relaxing and in 2 cells of its face, in Al, Mg₂ at 0.6 Å, O₈ at 1.3 Å, Al₆ at 2.3 Å", "Nb₂O₅ ends, before relaxing and in one cell of its face, in O₂, Nb₂ at 0.8 Å, O₂ at 1.2 Å, O₂ at 2.5 Å"], "other_endings": [], "bonding": "shortest distance across 1.86 Å (O–Al, the film's atom first); contacts within 1.17 times their covalent radii and 0.7 Å of both atoms' shortest: O–Al 3.6 per nm² at 1.86–1.91 Å, O–Mg 5.3 per nm² at 1.91–2.32 Å, Nb–O 7.1 per nm² at 2.03–2.66 Å", "structure": {"cell_A": [[-2.85, 4.937, 0.0], [-8.551, -4.937, 0.0], [0.0, 0.0, 50.4]], "symbols": "Al Mg Mg O O O O O O O O Al Al Al Al Al Al O O O O O O O O Mg Mg Al Al Mg Mg O O O O O O O O Al Al Al Al Al Al O O O O O O O O Mg Mg Al Al Mg Mg O O O O O O O O Al Al Al Al Al Al O O O O O O O O Mg Mg Al Al Mg Mg O O O O O O O O Al Al Al Al Al Al O O O O O O O O Mg Mg Al O O Nb Nb O O O O O O Nb Nb O O O O Nb Nb O O O O O O Nb Nb O O O O Nb Nb O O O O O O Nb Nb O O O O Nb Nb O O O O O O Nb Nb O O O O Nb Nb O O O O O O Nb Nb O O O O Nb Nb O O O O O O Nb Nb O O", "substrate_atoms": 112, "positions_from_the_learned_potential_A": [[-5.71, 3.28, 6.93], [-8.65, 1.59, 7.31], [-2.75, 1.71, 7.38], [-7.18, -2.41, 8.01], [-4.18, -2.41, 7.73], [-8.53, -0.07, 8.01], [-4.41, 2.51, 7.72], [-9.87, -2.41, 8.06], [-2.88, -0.14, 7.71], [-2.87, 4.93, 8.04], [-5.69, 0.01, 8.05], [-4.37, -0.79, 9.02], [-4.16, 4.18, 9.04], [-5.72, 1.55, 9.02], [-9.93, -0.8, 8.91], [-7.17, -0.85, 8.88], [-8.51, -3.26, 8.91], [-2.85, -1.64, 9.81], [-8.52, -1.63, 9.99], [-6.94, 0.78, 10.15], [-7.32, -4.22, 10.14], [-5.65, -1.46, 10.15], [-1.31, 0.7, 10.15], [-4.38, 0.76, 10.09], [-2.9, 3.45, 10.15], [-8.59, 1.62, 10.72], [-2.81, 1.67, 10.77], [-8.54, -4.93, 11.32], [-5.72, -0.01, 11.34], [-5.7, 3.29, 11.83], [-8.55, -1.65, 11.88], [-4.43, -0.73, 12.56], [-1.27, -0.73, 12.56], [-5.7, 1.47, 12.56], [-10.13, -0.73, 12.56], [-6.97, -0.73, 12.56], [-8.55, -3.47, 12.56], [-5.7, -3.29, 12.69], [-2.85, 1.65, 12.69], [-1.43, 0.82, 13.66], [-7.13, -4.11, 13.66], [-2.85, 3.29, 13.66], [-7.13, 0.82, 13.66], [-4.28, 0.82, 13.66], [-5.7, -1.65, 13.66], [-0.0, -0.0, 14.64], [-5.7, -0.0, 14.64], [-4.12, 2.38, 14.77], [-4.43, -2.56, 14.77], [-2.85, 0.18, 14.77], [-6.97, -2.56, 14.77], [-1.58, 2.38, 14.77], [-8.55, 0.18, 14.77], [-2.85, -1.65, 15.41], [-8.55, -1.65, 15.41], [-5.7, -3.29, 15.99], [-2.85, 1.65, 15.99], [-0.0, -0.0, 16.57], [-5.7, -0.0, 16.57], [-1.58, 0.91, 17.22], [-6.97, -4.03, 17.22], [-2.85, 3.11, 17.22], [-7.28, 0.91, 17.22], [-4.12, 0.91, 17.22], [-5.7, -1.82, 17.22], [-2.85, -1.65, 17.34], [-8.55, -1.65, 17.34], [-7.13, -2.47, 18.32], [-4.28, -2.47, 18.32], [-8.55, 0.0, 18.32], [-4.28, 2.47, 18.32], [-1.43, 2.47, 18.32], [-2.85, -0.0, 18.32], [-5.7, -3.29, 19.3], [-2.85, 1.65, 19.3], [-9.82, -0.91, 19.42], [-1.58, -0.91, 19.42], [-8.55, -3.11, 19.42], [-4.12, -0.91, 19.42], [-7.28, -0.91, 19.42], [-5.7, 1.82, 19.42], [-11.4, -0.0, 20.11], [-5.7, -0.0, 20.1], [-2.86, -1.64, 20.65], [-8.55, -1.66, 20.67], [-8.55, 1.63, 21.25], [-2.83, 1.66, 21.22], [-7.27, -2.39, 21.88], [-4.13, -2.36, 21.82], [-8.56, -0.2, 21.86], [-4.42, 2.55, 21.84], [-9.81, -2.39, 21.9], [-2.85, -0.15, 21.86], [-11.38, -0.0, 22.04], [-5.68, -0.02, 22.02], [-4.27, -0.85, 23.02], [-4.31, 4.09, 22.95], [-5.72, 1.69, 22.96], [-9.94, -0.83, 23.03], [-7.14, -0.83, 22.97], [-8.51, -3.28, 23.03], [-2.85, -1.63, 23.89], [-8.53, -1.65, 24.01], [-7.01, 0.81, 23.95], [-10.1, 0.72, 24.12], [-5.73, -1.47, 24.12], [-1.28, 0.71, 24.06], [-4.52, 0.74, 24.15], [-2.85, 3.43, 24.05], [-8.53, 1.59, 24.9], [-2.89, 1.59, 24.61], [-5.89, 0.01, 25.21], [-6.77, -2.8, 43.47], [-3.77, 2.22, 43.47], [-9.69, 0.19, 42.73], [-2.05, 1.31, 42.73], [-10.18, -1.6, 42.76], [-8.8, -4.1, 42.75], [-2.56, 1.13, 40.93], [-9.27, 0.54, 40.93], [-2.12, 3.59, 39.59], [-8.78, -3.55, 39.59], [-2.23, 1.86, 39.19], [-10.06, 0.62, 39.19], [-2.01, -0.31, 38.42], [-8.3, -0.65, 38.42], [-1.35, 2.11, 37.33], [-10.73, -0.02, 37.33], [-1.13, -0.03, 36.55], [-8.98, -1.28, 36.55], [-4.06, 3.15, 36.17], [-7.43, -2.08, 36.16], [-9.81, -1.17, 34.84], [-0.82, 0.75, 34.84], [-6.56, -3.57, 33.51], [-3.2, 1.66, 33.51], [-9.5, -0.39, 33.12], [-1.65, 0.86, 33.12], [-9.28, -2.53, 32.34], [-2.74, 4.53, 32.35], [-8.57, -0.16, 31.22], [-2.32, 0.13, 31.26], [-8.42, -2.27, 30.41], [-3.41, 3.93, 30.41], [-8.6, -4.03, 29.98], [-10.35, -1.76, 30.04], [-4.33, 3.5, 28.88], [-8.0, -1.53, 28.67], [-8.73, -3.35, 26.44], [-10.06, -0.79, 26.62], [-0.16, -0.09, 25.58], [-8.36, -1.5, 26.78], [-4.27, 3.86, 26.43], [-6.3, -2.3, 26.56], [-2.49, -0.34, 43.47], [-8.04, -0.25, 43.47], [-5.41, 2.66, 42.73], [-6.33, -1.16, 42.73], [-5.9, 0.87, 42.76], [-4.53, -1.63, 42.75], [-6.84, -1.34, 40.93], [-4.99, 3.01, 40.93], [-6.39, 1.12, 39.59], [-4.5, -1.08, 39.59], [-6.51, -0.61, 39.19], [-5.79, 3.09, 39.19], [-6.29, -2.77, 38.42], [-4.03, 1.82, 38.42], [-5.62, -0.35, 37.33], [-6.46, 2.45, 37.33], [-5.4, -2.5, 36.55], [-4.7, 1.19, 36.55], [-8.34, 0.68, 36.17], [-3.15, 0.38, 36.16], [-5.54, 1.3, 34.84], [-5.09, -1.72, 34.84], [-2.28, -1.11, 33.51], [-7.47, -0.81, 33.51], [-5.22, 2.08, 33.12], [-5.92, -1.61, 33.12], [-5.01, -0.06, 32.34], [-7.02, 2.06, 32.35], [-4.29, 2.29, 31.3], [-6.63, -2.27, 31.24], [-4.1, 0.31, 30.54], [-7.74, 1.4, 30.5], [-4.43, -1.41, 29.74], [-6.11, 0.79, 30.01], [-8.51, 1.59, 28.83], [-3.6, 1.06, 28.95], [-5.02, 0.03, 26.91], [-6.34, 2.39, 27.06], [-4.98, -1.8, 27.75], [-4.37, 2.06, 27.46], [-7.49, 0.0, 26.16], [-2.95, 1.71, 26.5]], "relaxed_positions_A": [[-5.71, 3.28, 6.93], [-8.65, 1.59, 7.31], [-2.75, 1.71, 7.38], [-7.18, -2.41, 8.01], [-4.18, -2.41, 7.73], [-8.53, -0.07, 8.01], [-4.41, 2.51, 7.72], [-9.87, -2.41, 8.06], [-2.88, -0.14, 7.71], [-2.87, 4.93, 8.04], [-5.69, 0.01, 8.05], [-4.37, -0.79, 9.02], [-4.16, 4.18, 9.04], [-5.72, 1.55, 9.02], [-9.93, -0.8, 8.91], [-7.17, -0.85, 8.88], [-8.51, -3.26, 8.91], [-2.85, -1.64, 9.81], [-8.52, -1.63, 9.99], [-6.94, 0.78, 10.15], [-7.32, -4.22, 10.14], [-5.65, -1.46, 10.15], [-1.31, 0.7, 10.15], [-4.38, 0.76, 10.09], [-2.9, 3.45, 10.15], [-8.59, 1.62, 10.72], [-2.81, 1.67, 10.77], [-8.54, -4.93, 11.32], [-5.72, -0.01, 11.34], [-5.7, 3.29, 11.83], [-8.55, -1.65, 11.88], [-4.43, -0.73, 12.56], [-1.27, -0.73, 12.56], [-5.7, 1.47, 12.56], [-10.13, -0.73, 12.56], [-6.97, -0.73, 12.56], [-8.55, -3.47, 12.56], [-5.7, -3.29, 12.69], [-2.85, 1.65, 12.69], [-1.43, 0.82, 13.66], [-7.13, -4.11, 13.66], [-2.85, 3.29, 13.66], [-7.13, 0.82, 13.66], [-4.28, 0.82, 13.66], [-5.7, -1.65, 13.66], [0.0, 0.0, 14.64], [-5.7, 0.0, 14.64], [-4.12, 2.38, 14.77], [-4.43, -2.56, 14.77], [-2.85, 0.18, 14.77], [-6.97, -2.56, 14.77], [-1.58, 2.38, 14.77], [-8.55, 0.18, 14.77], [-2.85, -1.65, 15.41], [-8.55, -1.65, 15.41], [-5.7, -3.29, 15.99], [-2.85, 1.65, 15.99], [0.0, 0.0, 16.57], [-5.7, 0.0, 16.57], [-1.58, 0.91, 17.22], [-6.97, -4.03, 17.22], [-2.85, 3.11, 17.22], [-7.28, 0.91, 17.22], [-4.12, 0.91, 17.22], [-5.7, -1.82, 17.22], [-2.85, -1.65, 17.34], [-8.55, -1.65, 17.34], [-7.13, -2.47, 18.32], [-4.28, -2.47, 18.32], [-8.55, 0.0, 18.32], [-4.28, 2.47, 18.32], [-1.43, 2.47, 18.32], [-2.85, 0.0, 18.32], [-5.7, -3.29, 19.3], [-2.85, 1.65, 19.3], [-9.82, -0.91, 19.42], [-1.58, -0.91, 19.42], [-8.55, -3.11, 19.42], [-4.12, -0.91, 19.42], [-7.28, -0.91, 19.42], [-5.7, 1.82, 19.42], [-11.4, 0.0, 20.09], [-5.69, 0.0, 20.08], [-2.86, -1.64, 20.63], [-8.55, -1.65, 20.65], [-8.55, 1.64, 21.23], [-2.83, 1.66, 21.21], [-7.27, -2.38, 21.9], [-4.13, -2.36, 21.83], [-8.56, -0.19, 21.89], [-4.42, 2.55, 21.85], [-9.81, -2.39, 21.92], [-2.85, -0.15, 21.86], [-11.38, 0.0, 22.04], [-5.68, -0.01, 22.01], [-4.27, -0.84, 23.0], [-4.31, 4.08, 22.94], [-5.72, 1.7, 22.96], [-9.94, -0.83, 23.03], [-7.14, -0.82, 22.97], [-8.51, -3.28, 23.03], [-2.85, -1.63, 23.9], [-8.53, -1.65, 24.06], [-7.01, 0.81, 23.95], [-10.11, 0.71, 24.14], [-5.72, -1.47, 24.12], [-1.29, 0.71, 24.07], [-4.52, 0.75, 24.15], [-2.85, 3.43, 24.06], [-8.53, 1.6, 24.88], [-2.89, 1.6, 24.6], [-5.87, 0.02, 25.2], [-6.76, -2.83, 43.45], [-3.76, 2.2, 43.45], [-9.68, 0.17, 42.71], [-2.05, 1.29, 42.71], [-10.17, -1.63, 42.74], [-8.8, -4.12, 42.74], [-2.56, 1.1, 40.91], [-9.26, 0.52, 40.91], [-2.11, 3.57, 39.58], [-8.77, -3.57, 39.58], [-2.23, 1.83, 39.17], [-10.06, 0.6, 39.17], [-2.01, -0.33, 38.4], [-8.3, -0.67, 38.41], [-1.34, 2.09, 37.31], [-10.73, -0.04, 37.31], [-1.12, -0.06, 36.54], [-8.97, -1.3, 36.54], [-4.05, 3.13, 36.15], [-7.42, -2.11, 36.15], [-9.81, -1.19, 34.82], [-0.81, 0.72, 34.82], [-6.55, -3.6, 33.49], [-3.19, 1.64, 33.49], [-9.49, -0.41, 33.1], [-1.64, 0.83, 33.1], [-9.27, -2.56, 32.33], [-2.74, 4.51, 32.33], [-8.58, -0.19, 31.21], [-2.31, 0.12, 31.25], [-8.41, -2.26, 30.37], [-3.41, 3.92, 30.4], [-8.59, -4.04, 29.97], [-10.35, -1.78, 30.03], [-4.34, 3.49, 28.88], [-8.01, -1.55, 28.64], [-8.71, -3.37, 26.45], [-10.07, -0.81, 26.6], [-0.18, -0.09, 25.57], [-8.37, -1.5, 26.71], [-4.28, 3.84, 26.43], [-6.28, -2.31, 26.55], [-2.49, -0.36, 43.45], [-8.04, -0.27, 43.45], [-5.41, 2.64, 42.71], [-6.32, -1.18, 42.71], [-5.89, 0.84, 42.74], [-4.52, -1.66, 42.74], [-6.83, -1.37, 40.91], [-4.99, 2.99, 40.91], [-6.39, 1.1, 39.58], [-4.5, -1.1, 39.58], [-6.5, -0.64, 39.17], [-5.78, 3.07, 39.17], [-6.28, -2.8, 38.4], [-4.02, 1.8, 38.41], [-5.61, -0.38, 37.31], [-6.45, 2.43, 37.31], [-5.4, -2.53, 36.54], [-4.69, 1.17, 36.54], [-8.33, 0.66, 36.15], [-3.15, 0.36, 36.15], [-5.53, 1.28, 34.82], [-5.08, -1.74, 34.82], [-2.28, -1.13, 33.49], [-7.47, -0.83, 33.49], [-5.22, 2.06, 33.1], [-5.92, -1.64, 33.1], [-5.0, -0.09, 32.33], [-7.01, 2.04, 32.33], [-4.28, 2.28, 31.3], [-6.62, -2.28, 31.23], [-4.09, 0.3, 30.52], [-7.74, 1.39, 30.48], [-4.42, -1.42, 29.73], [-6.11, 0.77, 30.0], [-8.51, 1.58, 28.82], [-3.6, 1.08, 28.95], [-5.0, 0.02, 26.9], [-6.35, 2.36, 27.03], [-4.97, -1.8, 27.72], [-4.36, 2.07, 27.43], [-7.46, -0.0, 26.18], [-2.92, 1.68, 26.51]], "largest_force_eV_per_A": 0.046}, "notes_on_the_results": {"warnings": ["The slab of MgAl₂O₄ carries a field, by which its levels are put 0.30 eV lower at the interface than in its middle. The values are less sure for that.", "Alone, the slab of MgAl₂O₄ has states deep in its gap, as a face that isn't fully reconstructed does. Its bare levels, the dipole and the work may therefore be far from a real surface's, and so may the line-up where the crystals hardly bond.", "The slab of Nb₂O₅ carries a field, by which its levels are put 0.13 eV higher at the interface than in its middle. The values are less sure for that.", "The joined cell has rearranged, moving an atom of O in Nb₂O₅ by 1.9 Å, and another search could end elsewhere."]}, "run_times": ["structure search with the learned potential PET-MAD and D3 (196 atoms): 932 s on 16 vCPUs (AMD EPYC).", "r²SCAN+rVV10 potentials and edges of a bulk crystal in our DFT code, 2 runs (14 atoms): 4 to 8 s each on 16 vCPUs (AMD EPYC, Intel Xeon).", "HSE06 band edges of a bulk crystal in our DFT code, 2 runs (14 atoms): 11 to 19 s each on 16 vCPUs (Intel Xeon).", "r²SCAN+rVV10 relaxation of a slab in our DFT code, 3 runs (84 to 196 atoms): 66 to 521 s each on 16 vCPUs (AMD EPYC, Intel Xeon).", "r²SCAN+rVV10 single point of a slab in our DFT code, 3 runs (84 to 196 atoms): 36 to 326 s each on 16 vCPUs (AMD EPYC, Intel Xeon)."]}